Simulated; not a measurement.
{"subject": "Diffusion of S in place of Al, with one Al vacancy, along the coincidence interface of Al3Sc(111) with Ta-terminated WC-type TaN(0001)", "series": ["Vacancies, alone or with a guest, diffusing along the coincidence interface of Al3Sc(111) with Ta-terminated WC-type TaN(0001), in which the moving element changes", "Diffusion of S in place of Al, with one Al vacancy, along interfaces of Al3Sc (L12), in which the liner or cap changes"], "method": "Plane-wave PAW r²SCAN, at a cutoff of 510 eV, with no spin–orbit coupling, zero-point energy, tunnelling or entropy. The periodic cell has 156 sites and one defect, 10.0 Å from its images. Its size is fixed, as are the atoms at its second interface, 14.3 Å away through the Al3Sc and 11.1 Å on the other side. The perfect crystal's cell has 108 sites, and meshes that are about as dense. A learned potential proposed the defect's forms and the hops between them, some of several atoms at once, from 4.5 Å into the Al3Sc, where heights are negative, to 1.0 Å beyond the interface. The guest wasn't tried on the sites of the TaN or inside that, where it may lie lower. An optimiser of ours then relaxed on r²SCAN's forces the forms that might be lowest, and the forms and saddles of the lowest routes, aiming at 0.03 eV/Å, on 4 k-points and with a Gaussian smearing of 0.25 eV. Those runs had no spin. It passed by those of the host's hops that the potential, corrected by the case's DFT results, put about 0.3 eV or more under their route's top. Hops in which atoms pass from site to site in a ring round the cell, or that take an antisite about half its width from the rest of the defect, were left out. Each relaxed hop was traced from end to end, in steps that move no atom by more than about 1 Å, so a short one may have no points but its ends and its top. No frequencies were calculated. Each energy is a single point on 27 k-points, with a search for lower electronic states, extrapolated from a smearing of 0.15 eV. There the program solves a few k-points and interpolates to the rest, and the search's trials take a coarser mesh. The other methods are such single points on r²SCAN's deciding structures, on 27 k-points, scaled to their own volume of Al3Sc: PBEsol (480 eV, lengths × 0.9961) and RPBE (480 eV, lengths × 1.0128). Lengths, charges and moments are r²SCAN's. A route is a chain of hops that carries S on without end, at least partly along the named direction, and its migration barrier is its highest point over that defect's lowest form. A guest and its vacancy or extra atom travel together, within about half the cell's width, so routes on which they part are left out. Of the host's atoms only Al was sent from site to site, so forms and routes with antisites weren't sought, though any that turned up count. They could raise or lower the barrier. Each migration barrier counts from the lowest state in its own cell, so where the interface binds the mover it can have a higher one than the crystal and still carry more.", "known_errors": "In random cases without a gap, a second search, twice as hard and on another potential, changed the easiest direction's value by 0.03 eV on average (2% of the mean value), and by over 0.1 eV in 4 of 32, and the other direction's by 0.02 eV on average (1% of the mean value), and by over 0.1 eV in 3 of 32. In tests, mostly of metals' grain boundaries, a new search in a cell of about twice the area changed the easiest direction's value by 0.15 eV on average (8% of the mean value), and by over 0.1 eV in 7 of 12, and the other direction's by 0.13 eV on average (6% of the mean value), and by over 0.1 eV in 3 of 11. One ordered boundary or interface at 0 K isn't a real one, which is more disordered and has many routes. ", "lab_check": "This sort missed its lab check, of activation energies along wires' interfaces. Differences between liners or caps were off by 0.39 eV, or 128% of their measured size. Real liners and caps are often amorphous, and ours are crystals.", "clean_interface": {"method": "r²SCAN", "surface_cells_of_wire_and_partner": [1, 4], "angle_between_their_shortest_lattice_vectors_deg": 0.0, "wire_strain_percent": 0, "partner_principal_strains_percent": [-1.6, -1.6], "wire_thickness_A": 14.3, "partner_thickness_A": 11.1, "wire_atoms_in_a_full_layer": 12, "wire_atoms_added_at_the_interface": 0, "wires_outer_layers": [{"atoms": 12, "spacing_from_the_partners_first_layer_A": 2.37}], "pairs_across_the_interface": {"Al-N": {"shortest_A": 3.78}, "Al-Ta": {"shortest_A": 2.82, "within_3.49_A": {"pairs_per_nm2": 31.1, "mean_A": 2.85}}, "Sc-N": {"shortest_A": 4.02}, "Sc-Ta": {"shortest_A": 3.06, "within_4.08_A": {"pairs_per_nm2": 10.4, "mean_A": 3.06}}}, "work_of_separation_J_m2": 4.36, "work_of_parting_one_layer_within_the_wire_J_m2": 2.73, "found_by": "learned potentials' searches over translations and the number of the wire's formula units, with the lowest forms relaxed in r²SCAN. The orientation and termination were chosen, and the interface was kept sharp."}, "in_the_perfect_crystal": [{"defect": "S in place of Al, with one Al vacancy", "searched": {"PET-MAD": {"starts": 32, "forms": 14, "paths": 42}, "r²SCAN": {"forms": 3, "paths": 3}}, "forms": [{"form": "A", "S": {"neighbours_A": {"Al": [2.57, 2.58, 2.66], "Sc": [2.76, 2.77, 2.85, 2.86]}, "next_atom_beyond_those_A": 3.38, "Voronoi_volume_A3": 18.8, "from_the_nearest_Al_site_A": 0.59, "Bader_charge_e": -1.63}, "emptiest_Al_site_before_it_was_emptied": {"neighbours_A": {"Sc": [2.89, 2.89, 2.89, 2.89], "Al": [2.89, 2.89, 2.89, 2.89, 2.89, 2.89, 2.89, 2.89]}, "next_atom_beyond_those_A": 4.09, "Voronoi_volume_A3": 17.1}, "nearest_atom_to_that_site_now_A": 2.48, "S_to_that_A": 2.48, "over_the_lowest_form_eV": {"r²SCAN": 0.0}}, {"form": "B", "S": {"neighbours_A": {"Al": [2.64, 2.64, 2.64, 2.65], "Sc": [2.78, 2.78, 2.83, 2.83]}, "next_atom_beyond_those_A": 3.35, "Voronoi_volume_A3": 16.9, "from_the_nearest_Al_site_A": 0.52, "Bader_charge_e": -1.7}, "emptiest_Al_site_before_it_was_emptied": {"neighbours_A": {"Sc": [2.89, 2.89, 2.89, 2.89], "Al": [2.89, 2.89, 2.89, 2.89, 2.89, 2.89, 2.89, 2.89]}, "next_atom_beyond_those_A": 4.09, "Voronoi_volume_A3": 17.1}, "nearest_atom_to_that_site_now_A": 2.85, "S_to_that_A": 4.1, "over_the_lowest_form_eV": {"r²SCAN": 0.63}}], "main_hops": [{"hop": 1, "between_forms": ["A", "A"], "atoms_that_move_A": [["S", 2.0]], "S_at_the_top": {"neighbours_A": {"Al": [2.42, 2.43], "Sc": [2.55, 2.56]}, "next_atom_beyond_those_A": 3.06, "Voronoi_volume_A3": 20.6, "Bader_charge_e": -1.56}, "top_over_its_two_ends_eV": {"r²SCAN": [0.39, 0.39]}, "top_over_the_lowest_form_eV": {"r²SCAN": 0.39}}, {"hop": 2, "between_forms": ["A", "B"], "atoms_that_move_A": [["Al", 2.94]], "Al_at_the_top": {"neighbours_A": {"Al": [2.51, 2.51, 2.78, 2.88], "Sc": [2.82, 2.82]}, "next_atom_beyond_those_A": 3.49, "Voronoi_volume_A3": 21.2, "Bader_charge_e": -0.81}, "top_over_its_two_ends_eV": {"r²SCAN": [1.4, 0.77]}, "top_over_the_lowest_form_eV": {"r²SCAN": 1.4}}], "lowest_route_in_any_direction": {"hops_in_a_repeat": 7, "repeat_A": 4.09, "highest_hop": 2, "migration_barrier_eV": {"r²SCAN": 1.4, "PBEsol": 1.35, "RPBE": 1.23}}}], "at_the_interface": [{"defect": "S in place of Al, with one Al vacancy", "searched": {"PET-MAD": {"starts": 84, "forms": 55, "paths": 106}, "r²SCAN": {"forms": 11, "paths": 7, "further_tops_looked_at": 1}}, "forms": [{"form": "A", "S": {"height_A": -3.73, "neighbours_A": {"Sc": [2.61, 2.68, 2.74, 2.8], "Al": [2.86, 2.94, 2.99, 3.07, 3.14, 3.23, 3.24]}, "next_atom_beyond_those_A": 3.88, "Voronoi_volume_A3": 18.7, "from_the_nearest_Al_site_A": 0.18}, "emptiest_Al_site_before_it_was_emptied": {"height_A": -3.64, "neighbours_A": {"Sc": [2.84, 2.88, 2.89, 2.89], "Al": [2.86, 2.86, 2.89, 2.89, 2.92, 2.92, 3.02, 3.02]}, "next_atom_beyond_those_A": 4.08, "Voronoi_volume_A3": 17.3}, "nearest_atom_to_that_site_now_A": 2.68, "S_to_that_A": 2.78, "over_the_lowest_form_eV": {"r²SCAN": 0.0}}, {"form": "B", "S": {"height_A": -3.72, "neighbours_A": {"Sc": [2.61, 2.68, 2.74, 2.8], "Al": [2.88, 2.95, 3.0, 3.06, 3.14, 3.22, 3.23]}, "next_atom_beyond_those_A": 3.89, "Voronoi_volume_A3": 18.7, "from_the_nearest_Al_site_A": 0.17}, "emptiest_Al_site_before_it_was_emptied": {"height_A": -3.64, "neighbours_A": {"Sc": [2.84, 2.88, 2.89, 2.89], "Al": [2.86, 2.86, 2.89, 2.89, 2.92, 2.92, 3.02, 3.02]}, "next_atom_beyond_those_A": 4.08, "Voronoi_volume_A3": 17.3}, "nearest_atom_to_that_site_now_A": 2.69, "S_to_that_A": 2.78, "over_the_lowest_form_eV": {"r²SCAN": 0.0}}, {"form": "C", "S": {"height_A": -3.51, "neighbours_A": {"Sc": [2.67, 2.69, 2.7, 2.76], "Al": [2.77, 2.95, 3.0, 3.16, 3.18, 3.21, 3.28]}, "next_atom_beyond_those_A": 3.96, "Voronoi_volume_A3": 18.9, "from_the_nearest_Al_site_A": 0.25}, "emptiest_Al_site_before_it_was_emptied": {"height_A": -3.64, "neighbours_A": {"Sc": [2.84, 2.88, 2.89, 2.89], "Al": [2.86, 2.86, 2.89, 2.89, 2.92, 2.92, 3.02, 3.02]}, "next_atom_beyond_those_A": 4.08, "Voronoi_volume_A3": 17.3}, "nearest_atom_to_that_site_now_A": 2.67, "S_to_that_A": 2.67, "over_the_lowest_form_eV": {"r²SCAN": 0.08}}], "main_hops": [{"hop": 1, "between_forms": ["A", "A"], "atoms_that_move_A": [["S", 2.63]], "S_at_the_top": {"height_A": -3.84, "neighbours_A": {"Al": [2.43, 2.5, 3.04, 3.05], "Sc": [2.46, 2.57]}, "next_atom_beyond_those_A": 3.66, "Voronoi_volume_A3": 20.8}, "top_over_its_two_ends_eV": {"r²SCAN": [0.59, 0.59]}, "top_over_the_lowest_form_eV": {"r²SCAN": 0.59}}, {"hop": 2, "between_forms": ["B", "A"], "atoms_that_move_A": [["Al", 3.19]], "Al_at_the_top": {"height_A": -4.18, "neighbours_A": {"S": [2.37], "Al": [2.53, 2.79, 2.8], "Sc": [2.84, 2.87]}, "next_atom_beyond_those_A": 3.45, "Voronoi_volume_A3": 21.3}, "top_over_its_two_ends_eV": {"r²SCAN": [1.32, 1.32]}, "top_over_the_lowest_form_eV": {"r²SCAN": 1.32}}], "lowest_route_along_[10-1]": {"hops_in_a_repeat": 16, "repeat_A": {"[10-1]": 2.89, "[-12-1]": 5.0}, "highest_hop": 2, "migration_barrier_eV": {"r²SCAN": 1.32, "PBEsol": 1.26, "RPBE": 1.13}}, "lowest_route_along_[-12-1]": {"hops_in_a_repeat": 16, "repeat_A": {"[10-1]": 2.89, "[-12-1]": 5.0}, "highest_hop": 2, "migration_barrier_eV": {"r²SCAN": 1.32, "PBEsol": 1.26, "RPBE": 1.13}}}], "result": {"in the perfect crystal": {"migration_barrier_eV": {"r²SCAN": 1.4, "PBEsol": 1.35, "RPBE": 1.23}}, "along [10-1]": {"migration_barrier_eV": {"r²SCAN": 1.32, "PBEsol": 1.26, "RPBE": 1.13}}, "along [-12-1]": {"migration_barrier_eV": {"r²SCAN": 1.32, "PBEsol": 1.26, "RPBE": 1.13}}, "segregation_energy_eV_negative_if_bound": {"r²SCAN": -0.15, "PBEsol": -0.11, "RPBE": -0.04}, "easiest_top_over_the_lowest_state_in_the_perfect_crystal_eV": {"r²SCAN": 1.17, "PBEsol": 1.15, "RPBE": 1.09}, "easiest_direction_less_the_perfect_crystal_eV": {"r²SCAN": -0.09, "PBEsol": -0.09, "RPBE": -0.1}, "agreement": "The methods agree on the sign. In r²SCAN, PBEsol and RPBE the migration barrier is lower along the interface. They span 0.01 eV, or 10% of the largest.", "with_the_segregation_energy_counted": {"about": "That difference plus the segregation energy is the change in the activation energy of the flux that this defect carries, while it's dilute and in equilibrium with the perfect crystal. A strongly bound one soon fills its sites, and then gains less. Another defect may carry more.", "easiest_direction_less_the_perfect_crystal_eV": {"r²SCAN": -0.23, "PBEsol": -0.2, "RPBE": -0.14}, "agreement": "The methods agree on the sign. In r²SCAN, PBEsol and RPBE that flux has a lower activation energy along the interface. They span 0.09 eV, or 39% of the largest."}, "log10_rates": {"about": "The common logarithm of (kT/h) exp(−E/kT), per second, with that migration barrier as E. The prefactor is assumed, and entropies and correlation are left out, so it may be off by a few powers of ten. It's for a defect that is already there.", "at_100_C": {"easiest direction": {"r²SCAN": -4.9, "PBEsol": -4.1, "RPBE": -2.4, "spread": 2.5}, "perfect crystal": {"r²SCAN": -6.0, "PBEsol": -5.3, "RPBE": -3.7, "spread": 2.3}}, "at_400_C": {"easiest direction": {"r²SCAN": 3.3, "PBEsol": 3.7, "RPBE": 4.7, "spread": 1.4}, "perfect crystal": {"r²SCAN": 2.7, "PBEsol": 3.0, "RPBE": 3.9, "spread": 1.2}}}}, "structures": {"of": "S in place of Al, with one Al vacancy, at the interface, relaxed in r²SCAN", "cell_A": [[8.6688, 5.0049, 0.0], [-8.6688, 5.0049, 0.0], [-2.8896, 1.6683, 25.4146]], "interface_at_z_A": 12.71, "symbols": "Sc N N N N Ta Ta Ta Ta Sc N N N N Ta Ta Ta Ta Sc N N N N Ta Ta Ta Ta Al Al Al Al Al Al Al Al Al Sc Sc Sc Sc Sc Ta Ta Ta Ta N N N N Ta Ta Ta Ta N N N N Ta Ta Ta Ta Sc Sc Sc Sc Sc Ta Ta Ta Ta N N N N Ta Ta Ta Ta N N N N Ta Ta Ta Ta Sc Sc Sc Sc Sc Ta Ta Ta Ta N N N N Ta Ta Ta Ta N N N N Ta Ta Ta Ta Al Al Al Al Al Al Al Al Al Al Al Al Al Al Al Al Al Al Al Al Al Al Al Al Al Al Al Al Al Al Al Al Al Al Al Al Al Al Al Al Al Al Al S", "lowest_form_A": [[1.45, 2.5, 25.11], [1.45, 2.5, 21.14], [-2.9, 5.01, 21.14], [-1.44, 2.5, 21.14], [0.01, 5.01, 21.14], [-0.0, 3.34, 22.6], [-4.33, 5.84, 22.64], [-2.89, 3.34, 22.6], [-1.44, 5.84, 22.6], [-1.44, 7.51, 25.11], [-1.44, 7.51, 21.14], [-5.78, 10.02, 21.14], [-4.33, 7.5, 21.14], [-2.88, 10.02, 21.14], [-2.89, 8.35, 22.6], [-7.22, 10.85, 22.64], [-5.78, 8.35, 22.6], [-4.33, 10.84, 22.6], [4.34, 7.51, 25.11], [4.34, 7.51, 21.14], [-0.0, 10.02, 21.14], [1.45, 7.5, 21.14], [2.9, 10.02, 21.14], [2.89, 8.35, 22.6], [-1.44, 10.85, 22.64], [0.0, 8.35, 22.6], [1.45, 10.84, 22.6], [-2.83, 4.97, 24.92], [-1.44, 2.57, 24.92], [-0.06, 4.97, 24.92], [-5.72, 9.98, 24.92], [-4.33, 7.58, 24.92], [-2.94, 9.98, 24.92], [0.06, 9.98, 24.92], [1.45, 7.58, 24.92], [2.84, 9.98, 24.92], [-1.43, 4.17, 1.95], [1.47, 2.48, 4.33], [4.39, 0.81, 6.7], [-1.25, 4.16, 9.1], [1.41, 2.58, 11.15], [0.0, 3.34, 13.91], [-4.34, 5.85, 13.82], [-2.89, 3.36, 13.9], [-1.46, 5.86, 13.92], [1.44, 2.51, 15.37], [-2.9, 5.02, 15.36], [-1.45, 2.51, 15.36], [-0.0, 5.02, 15.36], [-0.0, 3.34, 16.8], [-4.34, 5.85, 16.79], [-2.89, 3.34, 16.8], [-1.45, 5.85, 16.8], [1.44, 2.51, 18.25], [-2.9, 5.01, 18.25], [-1.45, 2.51, 18.25], [0.0, 5.01, 18.25], [0.0, 3.34, 19.7], [-4.34, 5.84, 19.71], [-2.89, 3.34, 19.7], [-1.44, 5.84, 19.7], [-4.32, 9.17, 1.95], [-1.41, 7.5, 4.34], [1.48, 5.75, 6.84], [-4.45, 9.18, 9.09], [-1.46, 7.53, 11.35], [-2.9, 8.36, 13.91], [-7.23, 10.86, 13.84], [-5.8, 8.35, 13.9], [-4.33, 10.86, 13.93], [-1.45, 7.52, 15.37], [-5.79, 10.02, 15.36], [-4.34, 7.51, 15.36], [-2.89, 10.02, 15.36], [-2.89, 8.35, 16.8], [-7.23, 10.85, 16.79], [-5.78, 8.35, 16.8], [-4.34, 10.85, 16.8], [-1.45, 7.51, 18.25], [-5.78, 10.02, 18.25], [-4.34, 7.51, 18.25], [-2.89, 10.02, 18.25], [-2.89, 8.35, 19.7], [-7.22, 10.85, 19.71], [-5.78, 8.35, 19.7], [-4.33, 10.85, 19.7], [1.46, 9.17, 1.96], [4.36, 7.49, 4.35], [7.25, 5.82, 6.7], [1.48, 9.16, 9.11], [4.34, 7.52, 11.36], [2.88, 8.35, 13.91], [-1.45, 10.85, 13.83], [-0.01, 8.35, 13.91], [1.44, 10.86, 13.9], [4.33, 7.52, 15.37], [-0.01, 10.02, 15.35], [1.44, 7.51, 15.36], [2.89, 10.02, 15.35], [2.89, 8.35, 16.8], [-1.45, 10.85, 16.79], [-0.0, 8.35, 16.8], [1.44, 10.85, 16.8], [4.33, 7.52, 18.25], [-0.0, 10.02, 18.25], [1.44, 7.51, 18.25], [2.89, 10.02, 18.25], [2.89, 8.35, 19.7], [-1.44, 10.85, 19.71], [0.0, 8.35, 19.7], [1.44, 10.85, 19.7], [2.89, 1.67, 1.99], [1.46, 4.15, 1.99], [0.04, 1.67, 1.98], [-2.84, 4.98, 4.36], [-1.43, 2.48, 4.34], [0.04, 4.99, 4.37], [-0.01, 3.27, 6.62], [1.47, 0.85, 6.77], [2.99, 3.28, 6.61], [3.04, 1.52, 9.06], [-2.87, 5.01, 11.56], [-1.47, 2.55, 11.59], [-0.09, 5.05, 11.65], [0.0, 6.68, 2.0], [-1.43, 9.15, 1.99], [-2.85, 6.68, 1.98], [-5.76, 10.0, 4.36], [-4.29, 7.49, 4.34], [-2.88, 9.99, 4.36], [-2.85, 8.34, 6.73], [-1.39, 5.82, 6.74], [0.04, 8.36, 6.74], [0.0, 6.75, 9.1], [-1.44, 9.23, 9.08], [-2.86, 6.68, 9.06], [-5.71, 10.05, 11.64], [-4.35, 7.56, 11.57], [-2.92, 10.0, 11.58], [5.77, 6.68, 1.98], [4.35, 9.14, 1.99], [2.92, 6.68, 1.99], [0.03, 9.99, 4.36], [1.47, 7.48, 4.38], [2.9, 9.98, 4.38], [2.91, 8.33, 6.71], [4.36, 5.82, 6.73], [5.84, 8.31, 6.76], [5.91, 6.65, 9.11], [4.43, 9.15, 9.06], [2.98, 6.77, 9.07], [0.01, 10.0, 11.58], [1.44, 7.54, 11.58], [2.84, 10.02, 11.56], [1.42, 4.04, 8.98]], "top_of_the_easiest_route_A": [[1.45, 2.5, 25.11], [1.45, 2.5, 21.14], [-2.9, 5.01, 21.14], [-1.44, 2.5, 21.14], [0.01, 5.01, 21.14], [-0.0, 3.34, 22.6], [-4.33, 5.84, 22.64], [-2.89, 3.34, 22.6], [-1.44, 5.84, 22.6], [-1.44, 7.51, 25.11], [-1.44, 7.51, 21.14], [-5.78, 10.02, 21.14], [-4.33, 7.5, 21.14], [-2.88, 10.02, 21.14], [-2.89, 8.35, 22.6], [-7.22, 10.85, 22.64], [-5.78, 8.35, 22.6], [-4.33, 10.84, 22.6], [4.34, 7.51, 25.11], [4.34, 7.51, 21.14], [-0.0, 10.02, 21.14], [1.45, 7.5, 21.14], [2.9, 10.02, 21.14], [2.89, 8.35, 22.6], [-1.44, 10.85, 22.64], [0.0, 8.35, 22.6], [1.45, 10.84, 22.6], [-2.83, 4.97, 24.92], [-1.44, 2.57, 24.92], [-0.06, 4.97, 24.92], [-5.72, 9.98, 24.92], [-4.33, 7.58, 24.92], [-2.94, 9.98, 24.92], [0.06, 9.98, 24.92], [1.45, 7.58, 24.92], [2.84, 9.98, 24.92], [-1.44, 4.16, 1.95], [1.45, 2.47, 4.26], [4.31, 0.83, 6.72], [-1.25, 4.15, 9.08], [1.45, 2.56, 11.32], [0.01, 3.35, 13.92], [-4.34, 5.86, 13.83], [-2.88, 3.36, 13.92], [-1.46, 5.86, 13.94], [1.45, 2.51, 15.38], [-2.9, 5.02, 15.37], [-1.44, 2.51, 15.36], [0.0, 5.02, 15.37], [0.0, 3.35, 16.81], [-4.34, 5.85, 16.8], [-2.89, 3.35, 16.8], [-1.44, 5.85, 16.81], [1.45, 2.51, 18.26], [-2.89, 5.01, 18.26], [-1.44, 2.51, 18.25], [0.0, 5.01, 18.26], [0.0, 3.34, 19.7], [-4.33, 5.84, 19.71], [-2.89, 3.34, 19.7], [-1.44, 5.84, 19.7], [-4.33, 9.16, 1.95], [-1.45, 7.48, 4.33], [1.45, 5.76, 6.84], [-4.53, 9.15, 9.08], [-1.45, 7.53, 11.36], [-2.89, 8.36, 13.92], [-7.22, 10.86, 13.84], [-5.78, 8.36, 13.92], [-4.32, 10.86, 13.94], [-1.44, 7.52, 15.38], [-5.78, 10.02, 15.37], [-4.34, 7.52, 15.36], [-2.88, 10.03, 15.37], [-2.89, 8.35, 16.8], [-7.22, 10.85, 16.8], [-5.78, 8.35, 16.8], [-4.33, 10.86, 16.81], [-1.44, 7.52, 18.26], [-5.78, 10.02, 18.26], [-4.33, 7.51, 18.25], [-2.88, 10.02, 18.26], [-2.89, 8.35, 19.7], [-7.22, 10.85, 19.71], [-5.78, 8.35, 19.7], [-4.33, 10.85, 19.7], [1.45, 9.16, 1.93], [4.34, 7.48, 4.33], [7.26, 5.83, 6.72], [1.45, 9.24, 9.06], [4.34, 7.53, 11.36], [2.89, 8.35, 13.92], [-1.44, 10.86, 13.83], [0.0, 8.35, 13.91], [1.45, 10.86, 13.92], [4.34, 7.52, 15.38], [-0.0, 10.02, 15.36], [1.45, 7.51, 15.37], [2.89, 10.02, 15.36], [2.89, 8.35, 16.8], [-1.44, 10.85, 16.8], [0.0, 8.35, 16.8], [1.45, 10.85, 16.8], [4.34, 7.52, 18.26], [0.0, 10.02, 18.25], [1.45, 7.51, 18.25], [2.89, 10.02, 18.25], [2.89, 8.35, 19.7], [-1.44, 10.85, 19.71], [0.0, 8.35, 19.7], [1.45, 10.85, 19.7], [2.87, 1.67, 1.96], [1.45, 4.14, 1.97], [0.02, 1.67, 1.96], [-2.87, 4.98, 4.36], [-1.45, 2.48, 4.33], [0.02, 5.0, 4.34], [-0.06, 3.32, 6.54], [1.45, 0.61, 6.45], [2.96, 3.32, 6.54], [1.46, 2.05, 8.53], [-2.86, 5.01, 11.57], [-1.46, 2.57, 11.6], [-0.08, 5.05, 11.66], [-0.01, 6.67, 1.98], [-1.45, 9.13, 1.97], [-2.86, 6.67, 1.97], [-5.79, 10.01, 4.34], [-4.32, 7.49, 4.33], [-2.9, 9.98, 4.36], [-2.89, 8.32, 6.75], [-1.44, 5.81, 6.73], [-0.02, 8.31, 6.72], [-0.08, 6.81, 9.07], [-1.49, 9.24, 9.09], [-2.95, 6.67, 9.09], [-5.69, 10.05, 11.66], [-4.31, 7.57, 11.6], [-2.91, 10.01, 11.57], [5.75, 6.67, 1.97], [4.34, 9.13, 1.97], [2.91, 6.67, 1.98], [-0.03, 9.97, 4.29], [1.45, 7.49, 4.37], [2.93, 9.97, 4.29], [2.91, 8.31, 6.72], [4.34, 5.81, 6.73], [5.79, 8.32, 6.75], [5.84, 6.67, 9.09], [4.38, 9.24, 9.08], [2.97, 6.81, 9.07], [0.04, 10.0, 11.58], [1.45, 7.54, 11.57], [2.85, 10.0, 11.58], [1.44, 4.26, 9.38]]}, "run_times": ["search for forms and paths on the learned potential PET-MAD (155 atoms): 1,012 s on 16 vCPUs (Intel Xeon).", "r²SCAN relaxations of forms, paths and saddles in the DFT code, 25 runs (107 to 155 atoms): 188 to 4,736 s each on 8 vCPUs (AMD EPYC, Intel Xeon).", "search for forms and paths on the learned potential PET-MAD, 10 runs (107 to 155 atoms): 3 to 574 s each on 8 vCPUs (AMD EPYC, Intel Xeon).", "r²SCAN single point, with a search for lower electronic states, in the DFT code, 6 runs (155 to 156 atoms): 46 to 64 s each on one H100.", "PBEsol stresses of the perfect crystal, for its lattice, in the DFT code (4 atoms): 5 s on 16 vCPUs (AMD EPYC).", "PBEsol single point, with a search for lower electronic states, in the DFT code, 3 runs (155 atoms): 27 to 32 s each on one H100.", "RPBE stresses of the perfect crystal, for its lattice, in the DFT code (4 atoms): 5 s on 16 vCPUs (AMD EPYC).", "RPBE single point, with a search for lower electronic states, in the DFT code, 4 runs (155 to 156 atoms): 29 to 33 s each on one H100.", "PBEsol single point, with a search for lower electronic states, in the DFT code (156 atoms): 24 s on one H200.", "r²SCAN single point, with a search for lower electronic states, in the DFT code, 5 runs (107 to 108 atoms): 394 to 781 s each on 8 vCPUs (AMD EPYC, Intel Xeon).", "PBEsol single point, with a search for lower electronic states, in the DFT code, 3 runs (107 to 108 atoms): 115 to 328 s each on 8 vCPUs (AMD EPYC, Intel Xeon).", "RPBE single point, with a search for lower electronic states, in the DFT code, 3 runs (107 to 108 atoms): 113 to 156 s each on 8 vCPUs (AMD EPYC, Intel Xeon)."]}